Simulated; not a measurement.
{"reaction": "Mo(MeCp)(CO)2(NO) + SiH(OSiH3)3 → MoH(CO)2(NO) + Si(OSiH3)3(cyclo[C(CH3)CHCHCHCH])", "site": "SiH(OSiH3)3 stands for a hydride. The surface is silica.", "what": "Exchange. It breaks Mo–C and Si–H, and makes Mo–H and Si–C.", "abbreviations": {"MeCp": "methylcyclopentadienyl, C6H7"}, "about": "In area-selective deposition, unwanted growth often starts at a few sites or flaws of the surface that should stay bare. This is one first reaction at such a site, of a precursor, a fragment of one, an inhibitor, a co-reactant or a by-product. The second reactant is a small molecule that stands for one site of a surface, and its other groups only cap the bonds that would go on into the solid. It's free in the gas, so it lacks the solid's stiffness, crowding and neighbouring sites, and a cap that bends round and binds can set a value or a trend. Each molecule is taken as a monomer, though some dimerise, as many of Al's do. The entropies and rates are those of two free molecules, so they don't give a chance of sticking to a surface. The reaction was listed by rule, so the same pair may react faster in another way, and its molecules may never have been made. A complex may be held by a cap, and needn't be the lowest. Formulas show which atoms were joined at the start, and no multiple bonds.", "method": {"program": "PySCF 2.15.1, in Gaussian basis sets with density fitting. Elements beyond Kr have scalar-relativistic core potentials, and lighter ones no relativity.", "search": "The learned potential OrbMol-v2 searched each molecule's shapes, conformers and spins. It sought the path from random guesses with the bonds half made, and by drawing the free molecules together, and followed each saddle down on both sides. Isomers of one complex are taken to interconvert freely.", "structures": "The lowest few forms of each molecule and the lowest path's saddles were relaxed in ωB97X-D3(BJ), in def2-TZVP with def2-SVP on C and H. So were that path's intermediates, and the reactants' complex and the deepest one where the potential binds them by over 34 kJ/mol, in one whole spin. That functional also gave the harmonic vibrations (by finite differences), the dipoles, the Mayer bond orders and the Hirshfeld charges, whose free atoms are spherical, spin-restricted Hartree–Fock ones.", "energies": "Single points on those structures in def2-TZVPD, with no counterpoise correction. ωB97M-V is the main method, and each molecule has the spin that is lowest in it. Open shells are unrestricted, and so is a singlet saddle, pair's complex or molecule with a partly filled d shell, where ωB97X-D3(BJ) finds that lower. Those states were tested for stability only in that functional, from which the others start. The d⁰ molecules of Cr, Ru and Os were tested too, unless a doubt says otherwise, but are taken as open shells only where all four functionals prefer that by 8 kJ/mol or more, since exact exchange favours it. Other singlet molecules are restricted and untested. r²SCAN has no exact exchange, and usually puts barriers too low. Spin–orbit coupling is left out, but for the levels of free O, OH and halogen atoms, which are from separate first-order PBE0 runs in our DFT code.", "thermal_terms": "Ideal gases at 1 bar, of rigid rotors with unscaled harmonic vibrations, each in one conformer. The entropy of modes under about 100 cm⁻¹ is damped by Grimme's formula. All the methods share these terms.", "rates": "Transition-state theory from the free reactants over each saddle, with Eckart's tunnelling. That is in series with their meeting, as hard spheres 5 Å across, and with the products' parting, by detailed balance with such a meeting (or for a single product, with its falling apart at kT/h). They're forward rates, in the limit of high pressure, with any complex in a steady state. An error of 10 kJ/mol changes one eightfold at 300 °C. The shared entropies' error can be tenfold too, and isn't in the spread."}, "known_errors": ["Against measurements on small molecules, ωB97M-V missed three of our five marks. Its reaction enthalpies are off by 7 kJ/mol on average (8%) in 27 cases with no transition metal, which passed, and by 20 (24%) in 14 with one, which missed. Its 16 rates of abstraction are off threefold on average, which passed. Its 12 other rates are off twentyfold, and their changes between like cases by 106%, which missed. The worst are its only two of transition metals: Ti(NMe2)4 with NH3 is ten million times too slow, for no known reason, and Fe(CO)4 with H2, which changes spin, 20,000 times too fast. Its 20 activation energies are off by 7 kJ/mol (42%), which missed. In that order CCSD(T), which lacks that Ti case, is off by 6%, 16%, elevenfold, eightfold and 21%. Four more cases have no calculated rate. Nearly all the rates are of silanes and germanes, and none is of Mo, W, Ru, Rh or Ir, nor of an exchange between centres, a silylation, an addition to an oxo or a transfer of O.", "In 47 random cases with a rate, most of them small, a separate search from other random starts gave one over ten times higher in 1 (2%), by 300,000 times, and over ten times lower in 2.", "DFT refines only the potential's lowest saddle for a stage, unless that fails. ", "No site's model was checked against a measurement on a surface. So a small difference between two sites may be chance."], "molecules": {"Mo(MeCp)(CO)2(NO)": {"spin": "singlet", "reacting_bonds": ["Mo–C 2.33 Å, order 0.40; summed over that group's 5 donor atoms, 1.75"], "charges_e": ["Mo +0.35"], "dipole_D": 3.97, "symmetry_number": 1}, "SiH(OSiH3)3": {"spin": "singlet", "reacting_bonds": ["Si–H 1.47 Å, order 0.97"], "charges_e": ["Si +0.56"], "dipole_D": 0.9, "symmetry_number": 3}, "MoH(CO)2(NO)": {"spin": "singlet", "reacting_bonds": ["Mo–H 1.79 Å, order 0.90"], "charges_e": ["Mo +0.47"], "dipole_D": 3.24, "symmetry_number": 1}, "Si(OSiH3)3(cyclo[C(CH3)CHCHCHCH])": {"spin": "singlet", "reacting_bonds": ["Si–C 1.88 Å, order 0.92"], "charges_e": ["Si +0.55"], "dipole_D": 0.56, "symmetry_number": 1}}, "reaction_enthalpy_at_298_K_kJ_mol": {"ωB97M-V": 290.3, "PW6B95-D3(BJ)": 303.7, "PBE0-D3(BJ)": 292.0, "r²SCAN-D4": 291.5, "range": "13.4 kJ/mol, 5% of their mean size", "signs": "agree"}, "of_which_zero_point_kJ_mol": -10.5, "reaction_entropy_at_298_K_J_mol_K": 19.4, "ωB97M-V_reaction_free_energy_at_1_bar_kJ_mol": {"100 °C": 282.6, "200 °C": 280.0, "300 °C": 277.1, "400 °C": 274.1}, "paths": [{"whole_spin": "singlet", "tries": 124, "path": "The lowest found. A lower one may exist.", "stages": [{"saddle_between": "the reactants' complex and the products' complex, by descents in DFT", "imaginary_mode_cm-1": "49i", "enthalpy_over_the_free_reactants_at_298_K_kJ_mol": {"ωB97M-V": 213.6, "PW6B95-D3(BJ)": 210.9, "PBE0-D3(BJ)": 208.8, "r²SCAN-D4": 211.8, "range": "4.8 kJ/mol, 2% of their mean size", "signs": "agree"}, "of_which_zero_point_kJ_mol": 4.1, "entropy_at_298_K_J_mol_K": -236.4, "parting": ["Mo–C 2.40 Å, order 0.35; summed over that group's 5 donor atoms, 1.07", "Si–H 1.59 Å, order 0.48"], "forming": ["Mo–H 1.82 Å, order 0.41", "Si–C 2.03 Å, order 0.72"], "other_bonds_between_the_two": ["Mo–Si 3.03 Å, order 0.19"], "charge_on_the_first_reactants_atoms_e": 0.32, "structure_Å": "Mo 0.00 0.00 0.00; C -0.40 2.88 3.55; H -0.09 2.28 4.42; H -1.42 3.25 3.73; H 0.29 3.74 3.46; C -0.37 2.01 2.29; C 0.98 1.48 1.90; H 1.65 0.98 2.61; C 1.31 1.90 0.63; H 2.29 1.83 0.16; C 0.13 2.55 0.05; H 0.07 2.99 -0.94; C -0.83 2.65 1.05; H -1.80 3.13 0.95; C -1.31 -0.75 -1.33; O -2.01 -1.20 -2.11; C 1.41 -0.07 -1.45; O 2.18 -0.17 -2.29; N 0.47 -1.64 0.47; O 0.80 -2.69 0.81; Si -3.07 -2.09 1.52; H -4.12 -2.90 2.19; H -2.11 -3.01 0.85; H -3.72 -1.27 0.45; O -2.33 -1.16 2.62; Si -1.50 0.36 2.61; H -1.50 0.16 1.03; O -2.83 1.28 2.98; Si -4.27 0.75 3.57; H -5.07 1.96 3.89; H -5.02 -0.05 2.57; H -4.10 -0.05 4.81; O -0.46 -0.12 3.80; Si -0.48 -1.54 4.64; H -1.74 -1.74 5.39; H 0.64 -1.45 5.62; H -0.22 -2.71 3.75"}], "lowest_complexes_found": [{"what": "the reactants' complex", "enthalpy_over_the_free_reactants_at_298_K_kJ_mol": {"ωB97M-V": -26.2, "PW6B95-D3(BJ)": -29.6, "PBE0-D3(BJ)": -23.9, "r²SCAN-D4": -22.3, "range": "7.3 kJ/mol, 29% of their mean size", "signs": "agree"}, "entropy_at_298_K_J_mol_K": -188.7, "parting": ["Mo–C 2.34 Å, order 0.41; summed over that group's 5 donor atoms, 1.81", "Si–H 1.47 Å, order 0.98"], "forming": ["Mo–H 4.01 Å, order 0.00", "Si–C 4.51 Å, order 0.00"], "charge_on_the_first_reactants_atoms_e": 0.09}, {"what": "the products' complex", "enthalpy_over_the_free_reactants_at_298_K_kJ_mol": {"ωB97M-V": 130.0, "PW6B95-D3(BJ)": 137.0, "PBE0-D3(BJ)": 128.2, "r²SCAN-D4": 134.6, "range": "8.8 kJ/mol, 7% of their mean size", "signs": "agree"}, "entropy_at_298_K_J_mol_K": -209.1, "parting": ["Mo–C 2.25 Å, order 0.52; summed over that group's 5 donor atoms, 2.04", "Si–H 2.42 Å, order 0.00"], "forming": ["Mo–H 1.73 Å, order 0.70", "Si–C 1.88 Å, order 0.96"], "charge_on_the_first_reactants_atoms_e": 0.12}]}], "rates": {"°C": [100, 200, 300, 400], "log10_rate_constant_cm3_per_molecule_and_s": {"ωB97M-V": [-49.3, -42.0, -37.7, -34.6], "PW6B95-D3(BJ)": [-51.1, -42.2, -37.4, -34.4], "PBE0-D3(BJ)": [-49.5, -41.6, -37.2, -34.2], "r²SCAN-D4": [-49.4, -41.8, -37.5, -34.4], "range": [1.8, 0.6, 0.5, 0.4]}, "ωB97M-V_log10_chance_per_collision": [-39.7, -32.4, -28.1, -25.1], "ωB97M-V_limited_at_300_°C_by": "a saddle", "ωB97M-V_tunnelling_factor_at_the_highest_saddle": [1.0, 1.0, 1.0, 1.0]}, "run_times": ["search over shapes, conformers and spins, with the learned potential OrbMol-v2, 3 runs (8 to 20 atoms): 37 to 176 s each on 4 vCPUs (AMD EPYC).", "ωB97X-D3(BJ) relaxations and vibrations, and single points in four functionals, in PySCF, 3 runs (8 to 29 atoms): 2,791 to 6,483 s each on 16 vCPUs (AMD EPYC).", "ωB97X-D3(BJ) relaxations and vibrations, and single points in four functionals, in PySCF (17 atoms): 1,118 s on 8 vCPUs (AMD EPYC).", "search over shapes, conformers and spins, with the learned potential OrbMol-v2 (29 atoms): 127 s on 16 vCPUs (Intel Xeon).", "search for a reaction's path, with the learned potential OrbMol-v2 (37 atoms): 4,026 s on 16 vCPUs (AMD EPYC).", "ωB97X-D3(BJ) saddle search and vibrations, and single points in four functionals, in PySCF, 2 runs (37 atoms): 37,875 to 38,772 s each on 32 vCPUs (AMD EPYC).", "ωB97X-D3(BJ) relaxation of a complex, its vibrations, and single points in four functionals, in PySCF, 2 runs (37 atoms): 18,995 to 20,398 s each on 32 vCPUs (Intel Xeon)."]}